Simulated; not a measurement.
{"formula": "Eu3Po(SO4)4", "space_group": "Pm", "property": "magnetic ground state among collinear orders", "method": {"name": "r²SCAN", "program": "dft", "known_error": "On compounds whose moments are Eu's in our tests, it told rightly whether a magnet has a net moment or is an antiferromagnet in 40 of 65, gave a net moment to 25 of the 51 antiferromagnets, and gave moments to all 6 that have no magnetic order. Its competing phases and elements may have used any of our builds. Put on one zero, their energies agreed within 0.13 meV per atom in nine of ten, but about one magnetic run in fifty ended in another state."}, "notes": ["The moments are spins alone, and a site's is that within a sphere whose radius is about 0.4 of its atom's shortest bond.", "A label such as Eu1 counts that element's sites, in the structure's order.", "Nearly all the compounds of Po from which the hull is built are copies of like elements' compounds, so a missing competing phase is likelier than usual.", "r²SCAN puts Eu's filled 4f levels too high, which narrows the gap of a compound of divalent Eu or closes it, and its volume can be 5% too small.", "Without a U, r²SCAN can turn an insulating oxide or halide with moments into a metal.", "r²SCAN can give a metal moments that are too large, or that the real one lacks, and can choose the wrong order."], "caution": "Some of these results are doubtful; see the notes after them.", "values": {"magnetic_order": "antiferromagnetic", "kind_of_order_is_decided_in_this_method": true, "net_moment_μB_per_formula_unit": 0.0, "site_moments_μB": {"Eu1": [6.49, -6.49], "Eu2": [6.5, -6.5], "Eu3": [6.51, -6.51], "Po": [0.37, -0.37]}, "list_of_orders": [{"order": "spins opposed in all of the Eu1–Eu2 pairs at 4.14 Å, none at 4.17 Å, half of the Eu1–Eu3 pairs at 4.30 Å, all of the Eu1–Eu1 pairs at 5.16 Å, all of the Eu2–Eu2 pairs at 5.16 Å, all of the Eu3–Eu3 pairs at 5.16 Å and half of the Eu1–Eu3 pairs at 5.66 Å", "energy_meV_per_magnetic_atom": -5.3}, {"order": "spins opposed in none of the Eu1–Eu2 pairs at 4.14 Å, all at 4.17 Å, half of the Eu1–Eu3 pairs at 4.30 Å, all of the Eu1–Eu1 pairs at 5.16 Å, all of the Eu2–Eu2 pairs at 5.16 Å, all of the Eu3–Eu3 pairs at 5.16 Å and half of the Eu1–Eu3 pairs at 5.66 Å", "energy_meV_per_magnetic_atom": -5.1}, {"order": "the ground state's order (spins opposed in none of the Eu1–Eu2 pairs at 4.14 Å, none at 4.17 Å, half of the Eu1–Eu3 pairs at 4.30 Å, all of the Eu1–Eu1 pairs at 5.16 Å, all of the Eu2–Eu2 pairs at 5.16 Å, all of the Eu3–Eu3 pairs at 5.16 Å and half of the Eu1–Eu3 pairs at 5.66 Å)", "energy_meV_per_magnetic_atom": -4.0}, {"order": "parallel spins", "energy_meV_per_magnetic_atom": 0}]}, "structure": {"cell": {"a": 8.311, "b": 5.163, "c": 8.233, "beta": 93.98}, "sites": [["Eu", "1a", 0, 0, 0], ["Eu", "1a", 0.069, 0, 0.5065], ["Eu", "1b", 0.4092, 0.5, 0.0989], ["Po", "1b", 0.5625, 0.5, 0.5828], ["S", "1a", 0.4134, 0, 0.8553], ["S", "1a", 0.6738, 0, 0.3038], ["S", "1b", 0.0158, 0.5, 0.2356], ["S", "1b", 0.0768, 0.5, 0.7461], ["O", "1a", 0.321, 0, 0.0066], ["O", "1a", 0.3036, 0, 0.7092], ["O", "1a", 0.7675, 0, 0.1588], ["O", "1a", 0.7783, 0, 0.454], ["O", "1b", 0.1866, 0.5, 0.8949], ["O", "1b", 0.1624, 0.5, 0.5967], ["O", "1b", 0.923, 0.5, 0.0765], ["O", "1b", 0.9162, 0.5, 0.3728], ["O", "2c", -0.0241, 0.262, 0.7477], ["O", "2c", 0.1253, 0.2658, 0.2417], ["O", "2c", 0.5676, 0.2342, 0.3005], ["O", "2c", 0.515, 0.2374, 0.8638]], "relaxed_in": "r²SCAN", "starting_structure": "a guess, made by putting other elements into another crystal's structure, with its cell estimated from like compounds, by learned potentials and a fit to DFT's volumes"}, "ground_state": {"method": "r²SCAN", "program": "dft", "energy_above_hull_meV_per_atom": 76}, "notes_on_the_results": {"notes": ["By their coarse meshes of k-points, the list's energies can be several meV off.", "The crystal's relaxation moved far from the starting structure.", "Another structure of this formula, one built by analogy with a form of Ba₃PbS₄O₁₆, in space group Pm too but with its atoms arranged differently, lies 10 meV per atom below the crystal.", "Spins are parallel out to 4.17 Å, and opposed in half of the Eu1–Eu3 pairs at 4.30 Å and in all of the Eu1–Eu1 pairs at 5.16 Å. The spins form (010) layers 2.6 Å apart, two up and two down. The pairs that O bridges at over 140° are Eu–O–Eu at 5.16 Å (140°), all opposed.", "This is the lowest state found from 20 collinear starts. The list's distances and energies, per Eu, are from rougher runs with fewer k-points, on the structure relaxed from parallel spins. With the full k-points, this state lies 4.1 meV per Eu below parallel spins. The order that is lowest in the list has no final run to set against this one, so the pattern of the opposed spins is in doubt. Relaxing the crystal in its magnetic order failed or led to another order, so its structure is not its own minimum. The list leaves out further states, from −2.1 up.", "The ground state's Fermi level lies less than 0.1 eV below a gap of about 0.7 eV, with 2 holes between them for every 48 atoms.", "Its bands and formation energy have no values with spin–orbit coupling, since the further runs for that didn't find the crystal's magnetic state again.", "The sizes of their spin moments in μB with the coupling, and in brackets without it, are: Eu 6.48 (6.50), Po 0.40 (0.37)."]}}